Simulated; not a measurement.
{"formula": "Y3CuGa2Al3", "space_group": "P-62m", "property": "Bader charges", "method": {"name": "r²SCAN, with Bader's analysis of the density", "program": "our DFT code", "known_error": "In our tests on over 100 crystals, our DFT code's and VASP's mean charges of an element differed by 0.01 e in the median, and by about 0.3 e at most, in perchlorates, where our DFT code's match a calculation with all the electrons."}, "notes": ["A Bader charge is not an oxidation state: in a salt it's usually smaller, and in an alloy it also counts how the atoms share the space.", "Our own script averages the atoms' charges, and gives any maximum of the density on a bond between two like atoms of a non-metal or metalloid to those atoms.", "Electrons between the atoms, as in an electride, count as an atom's unless the density has a maximum there."], "values": {"mean_charges_e": {"Y": 1.55, "Cu": -1.73, "Ga": -1.92, "Al": 0.31}, "mean_basin_volumes_Å3": {"Y": 16.2, "Cu": 22.8, "Ga": 27.9, "Al": 16.9}}, "structure": {"cell": {"a": 6.952, "c": 4.249}, "sites": [["Y", "3f", 0.4105, 0, 0], ["Cu", "1a", 0, 0, 0], ["Ga", "2d", "1/3", "2/3", 0.5], ["Al", "3g", 0.7658, 0, 0.5]], "relaxed_in": "r²SCAN", "starting_structure": "a guess, made by putting other elements into another crystal's structure, and relaxing or resizing it with learned potentials"}, "ground_state": {"method": "r²SCAN", "program": "our DFT code", "energy_above_hull_meV_per_atom": 0, "magnetic_order": "none"}, "run_times": {"this_property": ["Our DFT code, r²SCAN single point with Bader charges (9 atoms, 588 k-points): 27 s on 4 vCPUs (AMD EPYC)."]}}